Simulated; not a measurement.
{"formula": "LaAuAl5", "space_group": "P4/mmm", "property": "Bader charges", "method": {"name": "r²SCAN, with Bader's analysis of the density", "program": "our DFT code", "known_error": "In our tests on over 100 crystals, our DFT code's and VASP's mean charges of an element differed by 0.01 e in the median, and by about 0.3 e at most, in perchlorates, where our DFT code's match a calculation with all the electrons."}, "notes": ["Sites are numbered by element in the order of the structure's list, and are given only where an element's atoms differ by 0.05 e or more.", "A Bader charge is not an oxidation state: in a salt it's usually smaller, and in an alloy it also counts how the atoms share the space.", "Our own script averages the atoms' charges, and gives any maximum of the density on a bond between two like atoms of a non-metal or metalloid to those atoms.", "Electrons between the atoms, as in an electride, count as an atom's unless the density has a maximum there.", "The values leave out spin–orbit coupling."], "structure": {"cell": {"a": 4.447, "c": 7.113}, "sites": [["La", "1a", 0, 0, 0], ["Au", "1b", 0, 0, 0.5], ["Al", "1c", 0.5, 0.5, 0], ["Al", "4i", 0, 0.5, 0.2992]], "relaxed_in": "r²SCAN", "starting_structure": "a guess, made by putting other elements into a known structure and scaling its cell"}, "values": {"mean_charges_e": {"La": 0.93, "Au": -3.68, "Al": 0.55}, "charges_of_unlike_sites_e": {"Al1": -0.09, "Al2": 0.71}, "mean_basin_volumes_Å3": {"La": 21.7, "Au": 38.0, "Al": 16.2}}, "ground_state": {"method": "r²SCAN", "program": "our DFT code", "energy_above_hull_meV_per_atom": 185, "magnetic_order": "none"}, "run_times": {"this_property": ["Our DFT code, r²SCAN single point with Bader charges (7 atoms, 640 k-points): 15 s on 4 vCPUs (AMD EPYC)."]}}